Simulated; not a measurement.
{"series": "The ideal strength of C11b crystals in shear on (0 1 3) along [1 0 0]", "what_changes": "the crystal", "about": "These values are gathered from the members' own records, and the series may have further members that aren't given here. A pair of members is compared in the methods that have both. The methods disagree on it if two put it in opposite orders, each by more than any stated margin, and it's otherwise too close to tell if one is within that margin. Signs are counted likewise. A percentage is null where the mean size is within the margin. Agreement between methods doesn't show that they're right.", "quantities": [{"quantity": "the peak stress, in GPa", "methods_and_checks": ["The ideal strength is the first peak of the true stress against the engineering strain, along a path that keeps the cell's periodicity and the symmetry that the load leaves. It is an upper bound for a crystal with no defects, and real ones usually fail far below it. Each functional followed its own path in VASP 6.6.1 (a patched build). On the cases calculated so far, the main method missed its check against published measurements, most of them taken from abstracts or at second hand: a crystal's lowest limit in shear differed from the stress at an indenter's first pop-in by 38% (1.9 GPa) at the median of 22 crystals, and was the higher in 12, and the order was right in 83% of the pairs whose measurements differ by over 30%."], "members": [{"member": "C11b MoSi2", "r2SCAN": 30.4, "PBEsol": 29.4, "RPBE": 26.5}, {"member": "C11b WSi2", "r2SCAN": 30.3, "PBEsol": 29.0, "RPBE": 26.1}], "agreement": {"margin": 0.2, "all methods": {"on_each_member's_sign": {"agree": 2, "disagree": 0}, "on_each_pair's_order": {"agree": 0, "disagree": 0, "too_close_to_tell": 1}}, "PBEsol against r2SCAN": {"on_each_member's_sign": {"agree": 2, "disagree": 0}, "on_each_pair's_order": {"agree": 0, "disagree": 0, "too_close_to_tell": 1}, "mean_difference": -1.15, "mean_absolute_difference_as_percent_of_the_mean_size": 3.8, "mean_absolute_difference_in_changes_between_members_as_percent_of_their_mean_size": null}, "RPBE against r2SCAN": {"on_each_member's_sign": {"agree": 2, "disagree": 0}, "on_each_pair's_order": {"agree": 0, "disagree": 0, "too_close_to_tell": 1}, "mean_difference": -4.05, "mean_absolute_difference_as_percent_of_the_mean_size": 13.3, "mean_absolute_difference_in_changes_between_members_as_percent_of_their_mean_size": null}}}, {"quantity": "the strain at the peak, in per cent", "methods_and_checks": ["The ideal strength is the first peak of the true stress against the engineering strain, along a path that keeps the cell's periodicity and the symmetry that the load leaves. It is an upper bound for a crystal with no defects, and real ones usually fail far below it. Each functional followed its own path in VASP 6.6.1 (a patched build). On the cases calculated so far, the main method missed its check against published measurements, most of them taken from abstracts or at second hand: a crystal's lowest limit in shear differed from the stress at an indenter's first pop-in by 38% (1.9 GPa) at the median of 22 crystals, and was the higher in 12, and the order was right in 83% of the pairs whose measurements differ by over 30%."], "members": [{"member": "C11b MoSi2", "r2SCAN": 20.0, "PBEsol": 21.0, "RPBE": 19.7}, {"member": "C11b WSi2", "r2SCAN": 19.0, "PBEsol": 19.6, "RPBE": 18.8}], "agreement": {"margin": 2.0, "all methods": {"on_each_member's_sign": {"agree": 2, "disagree": 0}, "on_each_pair's_order": {"agree": 0, "disagree": 0, "too_close_to_tell": 1}}, "PBEsol against r2SCAN": {"on_each_member's_sign": {"agree": 2, "disagree": 0}, "on_each_pair's_order": {"agree": 0, "disagree": 0, "too_close_to_tell": 1}, "mean_difference": 0.8, "mean_absolute_difference_as_percent_of_the_mean_size": 4.1, "mean_absolute_difference_in_changes_between_members_as_percent_of_their_mean_size": null}, "RPBE against r2SCAN": {"on_each_member's_sign": {"agree": 2, "disagree": 0}, "on_each_pair's_order": {"agree": 0, "disagree": 0, "too_close_to_tell": 1}, "mean_difference": -0.25, "mean_absolute_difference_as_percent_of_the_mean_size": 1.3, "mean_absolute_difference_in_changes_between_members_as_percent_of_their_mean_size": null}}}]}